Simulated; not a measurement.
{"property": "migration barrier, by several methods", "host": "TiO2", "host_structure": "rutile", "defect": "vacancy of O", "charge": 2, "unpaired_electrons": 0, "definition": "One hop of an atom of O into the fully charged vacancy, over the third shortest distance between two sites of that element (in r²SCAN's perfect crystal, 2.95 Å), counted from the lower of its two ends. It had one elastic band, and no other path or form was sought, so it needn't be the barrier to long-range diffusion. That charge needn't be the stable one. This hop runs at 0° to the c axis, which lies along z.", "in_every_method": "The structures are r²SCAN's, in fixed supercells on the host's r²SCAN lattice, and the other methods' values are at those. A method shares the doubts of those that it builds on. There is no zero-point, thermal or spin–orbit term, and the two functionals have no added dispersion term. The supercells have no spin polarisation. A charged cell has a uniform background, and no correction, which would nearly cancel in a barrier.", "check_against_measurements": "The measured barriers were in cubic halides, LiH, MgO and SrTiO₃, and all but one were under 1 eV, so they say little of other oxides, nitrides or higher charges, whose errors may be several times as large.", "methods": [{"method": "r²SCAN", "program": "dft", "how": "Plane-wave PAW DFT at 520 eV, in 270 sites. The structures were relaxed with one mean-value k-point, and the value is from single points with 2×2×2 k-points.", "known_error": "It missed 18 measured barriers of vacancies in simple salts and oxides by 0.10 eV on average (at worst 0.34 too low).", "doubts": ["Some of these results are doubtful; see the notes after them."], "barrier_eV": 1.88, "energies_of_the_band's_images_as_relaxed_eV": [0.0, 0.5, 1.33, 1.88, 1.38, 0.53, 0.0], "notes_on_the_results": {"doubts": ["In 72 sites r²SCAN's value is 1.66 eV, so it may not be converged with the cell's size."]}}, {"method": "HSE06", "program": "dft", "how": "r²SCAN's value, plus the change from r²SCAN to HSE06 in self-consistent single points, in 72 sites at 520 eV with 2×2×2 k-points.", "known_error": "It missed 18 measured barriers of vacancies in simple salts and oxides by 0.12 eV on average (at worst 0.38 too low).", "doubts": ["Some of these results are doubtful; see the notes after them."], "barrier_eV": 1.91, "notes_on_the_results": {"doubts": ["r²SCAN's value in the smaller cell, where this and the later corrections are taken, differs from the larger cell's by 0.22 eV."]}}, {"method": "RPA+ on r²SCAN's orbitals", "program": "dft", "how": "r²SCAN's value, plus the change from r²SCAN to exact exchange with random-phase correlation and a local short-range correction, evaluated once on r²SCAN's orbitals. That is for the whole cell of 72 sites at 500 eV, without the cores' correlation, at the one k-point (½, ½, 0).", "known_error": "It missed 18 measured barriers of vacancies in simple salts and oxides by 0.09 eV on average (at worst 0.33 too low). Another k-point moved its change by up to 0.24 eV in a test with a small gap, and by 0.03 or less in four others.", "barrier_eV": 1.89, "each_run_with_its_scf": ["10.4 minutes on 32 vCPUs, with 17 GiB", "11.1 minutes on 32 vCPUs, with 17 GiB"]}, {"method": "RPA+ on HSE06's orbitals", "program": "dft", "how": "HSE06's value, plus the change from HSE06 to exact exchange with random-phase correlation and a local short-range correction, evaluated once on HSE06's orbitals. That is for the whole cell of 72 sites at 500 eV, without the cores' correlation, at the one k-point (½, ½, 0).", "known_error": "It missed 18 measured barriers of vacancies in simple salts and oxides by 0.09 eV on average (at worst 0.34 too low). Other k-points moved its change by up to 0.05 eV in five hops in Si and Ge.", "barrier_eV": 1.95, "each_run_with_its_scf": ["14.3 minutes on 32 vCPUs, with 21 GiB", "14.1 minutes on 32 vCPUs, with 22 GiB"]}, {"method": "CCSD(T) embedded in RPA+", "program": "dft", "how": "The value in RPA+ on HSE06's orbitals, plus the change when coupled cluster with singles, doubles and perturbative triples replaces it for 64 electrons on and around 4 O and 4 Ti, in the same cell and at the same k-point. It keeps about 8 to 11 virtual natural orbitals for each occupied one, with an MP2 correction for more. The rest of the crystal stays in RPA+.", "known_error": "It missed 18 measured barriers of vacancies in simple salts and oxides by 0.09 eV on average (at worst 0.34 too low). A larger region or more virtual orbitals moved it by up to 0.03 eV in five simple closed-shell hops.", "barrier_eV": 1.88, "each_run_with_its_scf_and_rpa": ["42.5 minutes on 32 vCPUs, with 43 GiB", "25.9 minutes on 32 vCPUs, with 42 GiB"]}], "warnings_in_those_runs": {"correlation_precision": "With these settings, the correlated method runs partly below double precision."}, "structures": {"about": "r²SCAN's places in the smaller cell, in Å, of the atoms near the change, at the minimum and then at the saddle, where like atoms are paired by nearness. A star marks CCSD(T)'s region.", "unit_cell_ang": [[0.0, 0.0, 2.953], [4.597, 0.0, 0.0], [0.0, 4.597, 0.0]], "supercell_ang": [[9.194, 0.0, 0.0], [0.0, 9.194, 0.0], [4.597, 4.597, 8.86]], "atoms": ["O* 0.00 0.00 0.00 → -0.27 -0.26 -1.47", "Ti* 1.01 1.00 -1.28 → 0.97 0.97 -1.47", "Ti* -1.35 -1.33 -0.03 → -1.52 -1.52 -0.06", "Ti* 0.95 0.87 1.60 → 1.06 1.05 1.72", "Ti* -1.63 -1.63 -2.95 → -1.52 -1.52 -2.89", "O* -2.27 -0.50 -1.53 → -2.61 -0.71 -1.48", "O* -0.50 -2.27 -1.53 → -0.71 -2.60 -1.47", "O* 1.79 1.80 0.09 → 1.70 1.71 0.07", "O -0.53 2.19 -1.48 → -0.50 2.33 -1.47", "O 2.20 -0.53 -1.49 → 2.33 -0.49 -1.47", "O 2.25 -0.54 1.50 → 2.20 -0.52 1.48", "O -0.55 2.25 1.50 → -0.52 2.20 1.49", "O -2.32 -0.53 1.46 → -2.23 -0.47 1.39", "O -0.53 -2.32 1.46 → -0.47 -2.23 1.39", "O -0.04 -0.04 2.96 → 0.02 0.02 2.95", "O 1.66 1.66 -2.95 → 1.70 1.71 -3.02"]}, "run_times": ["r²SCAN relaxation of the crystal, in the DFT code (6 atoms): 14 s on 16 vCPUs (AMD EPYC).", "r²SCAN relaxation, in the DFT code, 4 runs (71 to 269 atoms): 16 to 187 s each on 16 vCPUs (AMD EPYC).", "r²SCAN elastic band, in the DFT code, 2 runs (71 to 269 atoms): 58 to 466 s each on 32 vCPUs (AMD EPYC).", "r²SCAN single point, in the DFT code, 4 runs (71 to 269 atoms): 15 to 231 s each on 16 vCPUs (AMD EPYC).", "HSE06 single point, in the DFT code, 2 runs (71 atoms): 76 to 77 s each on 16 vCPUs (AMD EPYC).", "RPA+ single point on r²SCAN's orbitals, in the DFT code, 2 runs (71 atoms): 623 to 667 s each on 32 vCPUs (AMD EPYC).", "RPA+ single point on HSE06's orbitals, in the DFT code, 2 runs (71 atoms): 847 to 859 s each on 32 vCPUs (AMD EPYC).", "CCSD(T) within RPA+ single point on HSE06's orbitals, in the DFT code, 2 runs (71 atoms): 1,556 to 2,554 s each on 32 vCPUs (AMD EPYC)."]}